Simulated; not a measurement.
{"formula": "Ta4CuGe", "space_group": "I422", "property": "orbital make-up of the electronic states", "method": {"name": "r²SCAN, with Löwdin's projections of the states", "program": "our DFT code", "known_error": "In our tests on 61 crystals, our DFT code and VASP agreed within 0.05 eV on a centre and 1 point on a share nine times in ten, but another choice of orbitals often changes a share by 10 to 60% of itself, and typically moves a centre by 0.1 eV, or by 0.3 for an early metal's d and 0.7 for a metal's p."}, "notes": ["Our DFT code projects the states on free atoms' orbitals, made orthogonal by Löwdin's method, and our own script averages over energy, so counts and shares are approximate.", "A shell's centre is the mean energy of the middle 80% of its filled states, over all its element's atoms, and its marks are the means around their 10% and 90% points. Its count includes its share of the bonds, so a formally empty shell has one too.", "Energies are from the Fermi level, and states are counted down to −12 eV, or −17 for Ta 5d, Ge 4s and Ge 4p. A shell may have gaps between its marks, so its centre is a mean and needn't be a level. Weight in a distant band can pull a mark far out, and the centre too.", "Densities of states are of both spins, and are converged to about 5%, except beside narrow peaks and in dips. Those at the Fermi level are averaged over about 0.1 eV, so beside a steep edge they take in its tail.", "The rest of the states lies in shells that aren't named, such as most elements' outer s, or in no orbital, as between the atoms. Most metals' empty p shells aren't projected on, so their neighbours' counts and shares take in part of that weight.", "These states are calculated without spin–orbit coupling, which would split Ta 5d."], "structure": {"cell": {"a": 6.235, "c": 5.023}, "sites": [["Ta", "8j", 0.1574, 0.6574, 0.25], ["Cu", "2a", 0, 0, 0], ["Ge", "2b", 0, 0, 0.5]], "relaxed_in": "r²SCAN", "starting_structure": "a guess, made by putting other elements into another crystal's structure, and relaxing or resizing it with learned potentials"}, "values": {"filled_shells": {"Ta 5d": {"electrons_per_atom": 4.1, "centre_eV": -2.25, "lower_mark_eV": -5.2, "upper_mark_eV": -0.6}, "Cu 3d": {"electrons_per_atom": 9.5, "centre_eV": -4.07, "lower_mark_eV": -4.9, "upper_mark_eV": -2.5}, "Ge 4s": {"electrons_per_atom": 1.3, "centre_eV": -10.13, "lower_mark_eV": -11.1, "upper_mark_eV": -4.6}, "Ge 4p": {"electrons_per_atom": 3.1, "centre_eV": -4.26, "lower_mark_eV": -6.6, "upper_mark_eV": -1.7}}, "states_at_the_fermi_level_per_eV_per_atom": 0.51, "mean_states_per_eV_per_atom_in_ranges_from_the_fermi_level": {"−1.5 to 0 eV": 0.77, "−0.3 to 0 eV": 0.4, "0 to 0.3 eV": 0.6, "0 to 1.5 eV": 0.59}, "shares_at_the_fermi_level_percent": {"Ta 5d": 82, "Cu 3d": 6, "Ge 4p": 2, "the rest": 10}, "states_at_the_fermi_level_per_eV_per_atom_of_its_element": {"Ta 5d": 0.63, "Cu 3d": 0.17, "Ge 4s": 0.007, "Ge 4p": 0.066}}, "ground_state": {"method": "r²SCAN", "program": "our DFT code", "energy_above_hull_meV_per_atom": 0, "magnetic_order": "none"}, "notes_on_the_results": {"notes": ["Within 1.5 eV of the Fermi level the density of states, per eV and atom and averaged over about 0.1 eV, is highest (1.14) at −1.10 eV. Within 1.5 eV of the Fermi level it is lowest (0.35) at −0.25 eV."]}, "run_times": {"this_property": ["Our DFT code, r²SCAN single point with density of states (6 atoms, 9×9×9 k-mesh, 17×17×17 k-mesh for the density of states): 21 s on 16 vCPUs (AMD EPYC)."]}}